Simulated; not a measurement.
{"material": "Pm-3m Ni₃Si(110) on Ia-3 Lu₂O₃(110)", "family": "metals on semiconductors and insulators", "design": {"substrate": "Lu2O3", "film": "Ni3Si", "fit": 1}, "method": "One abrupt interface between two stoichiometric slabs in vacuum, at 0 K, with the film strained to the substrate. Indices are on the axes of each space group's standard setting. Each crystal was relaxed beforehand in r²SCAN+rVV10 in VASP. The learned potential PET-MAD ranked its faces and endings, and with D3 chose the arrangement, and but for magnetic metals and some other magnets set the film's thinning and inner displacements and each slab's far face, which DFT holds as they are. r²SCAN+rVV10 in our DFT code (PAW, 480 eV, dipole correction) relaxed up to 6 Å on each side of the interface, and the same atoms of each slab alone, for up to three pairs of endings. The values are those of the pair with the highest work of separation less the cost of its two cuts, which is the potential's less what the bare slabs gain in DFT. Band edges are those of the unstrained bulk crystals in HSE06, plus any spin–orbit shift from r²SCAN in VASP, lined up by the atoms' potentials in each slab's middle, and followed to the interface along any field there.", "check_against_measurements": {"summary": "The barriers were compared with published measurements on 249 pairs, whatever face was measured and with a pair's two barriers related by its measured gap, and were 0.45 eV off for electrons and 0.53 for holes (root mean square), with the largest misses on wide gaps. Their differences between two substrates under one metal beat predicting none, though for electrons only narrowly without the gaps of over 5 eV, but those between two metals on one substrate didn't: they were 0.44 eV off against 0.38, though 70% of those measured at 0.2 eV or more had the right sign. The works were compared with those of 62 pairs, mostly from liquid drops on ceramics or glass and then raised by 28% (the median by which the solid metals' calculated surface energies exceed their liquids' measured surface tensions), and were 0.76 J/m² too high on average, most of all on nitrides, SiC and diamond, and their differences were worse than predicting none (1.04 against 0.54 J/m²). The dipole is unchecked. Where two metals' barriers were calculated to differ by 0.65 eV or more, the measured difference was typically a third of that, so a ranking of metals is the calculation's, and may not hold in real contacts. The 25 electron barriers that were calculated at 0.6 eV or less, with 1.5 eV or more for holes, were 0.5 eV too low on average. About a fifth of the library was added after this comparison: most of its magnets, ordered alloys and semimetals, every crystal of over 24 atoms, and those with Pr, Nd or a noble gas. Eleven electron barriers with those metals, seven of them Cr's, were then 0.77 eV off, or 0.43 without Cr on BN, which was 2.2 eV too low. Three more were stopped unfinished.", "properties": {"electron barrier": {"bar": "missed, with an error in a change of substrate of 0.63 eV, against a bar of 0.40 and 1.31 for predicting no change", "least_change_taken_as_resolved": "0.65 eV"}, "hole barrier": {"bar": "missed, with an error in a change of substrate of 0.80 eV, against a bar of 0.40 and 1.71 for predicting no change", "least_change_taken_as_resolved": "0.8 eV"}}, "failed": {"a barrier's change between two metals on one substrate": "an error of 0.44 eV, against a bar of 0.40 and 0.38 for predicting no change", "work of separation": "an error in a change of 1.04 J/m², against a bar of 0.45 and 0.54 for predicting no change"}}, "warnings": ["The 4f electrons of Lu are held in the core, as for a trivalent atom, by pslibrary's PAW files with an added f projector that was set by agreement with VASP.", "Only those faces of Lu₂O₃ that have small cells were tried, so it may have one of lower energy.", "Nothing tests how far the two crystals would react in time, or whether this interface could be grown. Other faces, endings or oxygen contents can give very different values."], "caution": "Some of these results are doubtful; see the notes after them.", "substrate": {"formula": "Lu2O3", "space_group": "Ia-3", "face": "(110)", "cells_in_the_ending": 1, "outer_planes_before_relaxing": "Lu₃O₃, LuO₃ at 0.4 Å, LuO₃ at 1.8 Å, Lu₃O₂ at 2.2 Å", "on_the_relaxed_bare_face": "each element's outermost atom lies at a depth of 0.0 Å for O and 0.1 Å for Lu", "hse06_gap_eV": 5.72, "r2scan_rvv10_gap_without_spin_orbit_coupling_eV": 4.64, "spin_orbit_coupling_included": true, "bare_ionisation_energy_eV": 6.0, "bare_electron_affinity_eV": 0.29}, "film": {"formula": "Ni3Si", "space_group": "Pm-3m", "face": "(110)", "cells_in_the_ending": 1, "outer_planes_before_relaxing": "Ni₂, NiSi at 1.2 Å, Ni₂ at 2.4 Å", "on_the_relaxed_bare_face": "each element's outermost atom lies at a depth of 0.0 Å for Ni and 1.0 Å for Si", "note": "The lattice lengths are the unstrained crystal's, and the bare levels the strained film's.", "bare_work_function_eV": 4.1}, "fit": "4 cells of Ni₃Si(110) on 1 of Lu₂O₃(110), with [1-1-2] along [1-1-1], in 74.1 Å² and 180 atoms; the film is strained by +4.7% and +4.7% in the plane and −2.4% along its normal", "values": {"electron_barrier_eV": 2.39, "hole_barrier_eV": 3.33, "work_of_separation_J_per_m2": 2.48, "shortest_distance_across_A": 1.87, "interface_dipole_eV": 1.43}, "standard_errors": {"work_of_separation_J_per_m2": 0.01, "electron_barrier_eV": 0.04, "hole_barrier_eV": 0.04, "interface_dipole_eV": 0.06}, "definitions": {"electron_barrier_eV": "The substrate's conduction edge less the Fermi level.", "hole_barrier_eV": "The Fermi level less the substrate's valence edge.", "work_of_separation_J_per_m2": "The energy to part the interface into two relaxed slabs, with the film still strained.", "shortest_distance_across_A": "The shortest distance between an atom of the substrate and one of the film.", "interface_dipole_eV": "How far joining raises the film's levels against the substrate's, from where a common vacuum level puts them.", "standard_errors": "Rough allowances for tied endings, a field in a slab, charge in r²SCAN's bands or a semimetal's gap on the k-mesh. They aren't statistical, and leave out the method's own error."}, "search": ["the learned potential PET-MAD, with D3's dispersion, relaxed 64 placings of 6 pairs of endings, and has a work of separation of 2.54 J/m² for this one", "Lu₂O₃ ends, before relaxing and in one cell of its face, in Lu₃O₃, LuO₃ at 0.4 Å, LuO₃ at 1.8 Å, Lu₃O₂ at 2.2 Å", "Ni₃Si ends, before relaxing and in one cell of its face, in Ni₂, NiSi at 1.2 Å, Ni₂ at 2.4 Å"], "other_endings": ["in the same DFT with Lu₂O₃ ending in LuO₃, Lu₃O₂ at 0.4 Å, O at 0.6 Å, Lu₃O₃ at 2.0 Å, which ranks 0.01 J/m² behind: electron barrier 2.30 eV, hole barrier 3.42 eV, dipole +1.30 eV and work of separation 2.46 J/m², with a bare ionisation energy of 6.22 eV for Lu₂O₃ and Ni–O nearest across (its joined cell's furthest atom, of Ni, moved 0.42 Å)", "in the same DFT with Lu₂O₃ ending in LuO₃, Lu₃O₂ at 0.4 Å, O at 0.6 Å, Lu₃O₃ at 2.0 Å and Ni₃Si ending in NiSi, Ni₂ at 1.2 Å, NiSi at 2.4 Å, which ranks 0.29 J/m² behind: electron barrier 1.82 eV, hole barrier 3.90 eV, dipole +2.53 eV and work of separation 2.19 J/m², with a bare ionisation energy of 6.22 eV for Lu₂O₃, a bare work function of 4.85 eV for Ni₃Si and Si–O nearest across (its joined cell's furthest atom, of Si, moved 0.36 Å)", "another pair of endings ties with the first, in this ranking or in the potential's alone, so its values could have come first"], "bonding": "shortest distance across 1.87 Å (Ni–O, the film's atom first); contacts within 1.17 times their covalent radii and 0.7 Å of both atoms' shortest: Ni–O 8.1 per nm² at 1.87–1.99 Å, Ni–Lu 10.8 per nm² at 2.89–3.30 Å", "structure": {"cell_A": [[8.868, 0.0, 0.0], [-2.956, 8.36, 0.0], [0.0, 0.0, 43.2]], "symbols": "O Lu O O Lu Lu O O Lu O Lu O O O Lu Lu O O O Lu O Lu O O Lu Lu O O Lu O Lu O O O Lu Lu O O O Lu O Lu O O Lu Lu O O Lu O Lu O O O Lu Lu O O O Lu O Lu O O Lu Lu O O Lu O Lu O O O Lu Lu O O O Lu O Lu O O Lu Lu O O Lu O Lu O O O Lu Lu O O O Lu Ni Si Ni Ni Ni Si Ni Ni Ni Si Ni Ni Ni Si Ni Ni Ni Si Ni Ni Ni Si Ni Ni Ni Si Ni Ni Ni Si Ni Ni Ni Si Ni Ni Ni Si Ni Ni Ni Si Ni Ni Ni Si Ni Ni Ni Si Ni Ni Ni Si Ni Ni Ni Si Ni Ni Ni Si Ni Ni Ni Si Ni Ni Ni Si Ni Ni Ni Si Ni Ni Ni Si Ni Ni", "substrate_atoms": 100, "positions_from_the_learned_potential_A": [[0.83, 4.13, 7.11], [4.18, 0.21, 7.34], [3.72, 2.29, 7.19], [6.44, 5.72, 7.33], [1.49, 2.15, 7.51], [4.46, 6.32, 7.55], [2.37, 6.75, 7.35], [8.2, 1.87, 7.7], [-1.2, 4.03, 7.69], [2.19, 0.01, 7.73], [1.67, 5.17, 8.78], [5.08, 7.59, 9.06], [5.08, 0.77, 9.12], [3.91, 5.05, 9.09], [4.25, 2.89, 9.2], [-1.66, 7.02, 9.11], [6.37, 3.28, 9.36], [2.0, 3.0, 9.39], [-0.44, 5.22, 9.35], [7.23, 1.23, 9.46], [-0.72, 8.26, 10.71], [4.23, 6.41, 10.84], [1.97, 6.21, 10.79], [-0.43, 2.23, 10.98], [-1.47, 4.19, 11.06], [1.47, 8.36, 11.07], [6.36, 6.13, 11.13], [3.94, 2.16, 11.29], [1.69, 1.96, 11.28], [6.63, 0.07, 11.4], [-1.28, 7.18, 12.64], [6.36, 3.13, 12.72], [3.93, 5.41, 12.73], [-0.45, 5.08, 12.8], [1.67, 5.5, 12.88], [7.59, 1.32, 12.88], [1.98, 3.36, 12.96], [0.83, 7.59, 13.04], [0.83, 0.77, 13.05], [4.24, 3.27, 13.12], [3.79, 8.36, 14.37], [7.19, 4.32, 14.45], [-2.25, 6.5, 14.46], [3.66, 1.77, 14.61], [4.43, 6.27, 14.69], [1.48, 2.09, 14.69], [-0.7, 2.41, 14.78], [2.25, 6.04, 14.93], [1.67, 8.22, 14.93], [5.08, 4.18, 15.01], [7.59, 0.91, 16.26], [2.12, 3.41, 16.34], [-0.83, 4.95, 16.35], [0.97, 0.82, 16.42], [-1.67, 7.04, 16.5], [4.24, 2.86, 16.5], [0.45, 7.46, 16.58], [4.94, 7.13, 16.66], [5.46, 1.05, 16.67], [1.28, 5.36, 16.74], [5.21, 4.09, 17.99], [1.28, 2.23, 18.07], [7.9, 2.05, 18.08], [2.51, 6.41, 18.23], [4.43, -0.0, 18.31], [-1.48, 4.18, 18.31], [3.4, 1.95, 18.4], [-1.98, 6.31, 18.55], [4.63, 6.13, 18.55], [0.7, 4.27, 18.63], [4.63, 2.99, 19.9], [0.45, 7.31, 20.0], [0.98, 1.2, 19.96], [5.46, 0.89, 20.08], [7.58, 1.3, 20.11], [1.68, 5.5, 20.14], [4.93, 7.52, 20.24], [6.75, 3.43, 20.3], [3.78, 4.94, 20.32], [-1.68, 7.44, 20.37], [0.84, 4.19, 21.67], [4.26, 0.11, 21.76], [3.68, 2.3, 21.73], [6.61, 5.98, 21.91], [1.48, 2.09, 21.93], [4.41, 6.23, 22.03], [2.25, 6.57, 22.07], [8.17, 1.83, 22.16], [-1.31, 4.06, 22.22], [2.13, 0.01, 22.33], [1.65, 5.08, 23.57], [5.08, 7.54, 23.67], [5.12, 0.73, 23.68], [3.87, 4.92, 23.68], [4.19, 2.79, 23.8], [-1.68, 7.1, 23.76], [6.36, 3.22, 23.76], [1.93, 2.9, 23.86], [-0.47, 5.34, 23.84], [7.21, 1.16, 23.93], [-1.6, 7.19, 36.09], [2.83, 0.92, 36.07], [2.07, 2.97, 35.17], [0.64, 0.95, 35.17], [2.83, 0.91, 33.81], [-1.6, 7.19, 33.86], [0.61, 0.9, 32.72], [2.1, 3.01, 32.72], [-1.6, 7.18, 31.51], [2.83, 0.91, 31.51], [2.08, 3.0, 30.35], [0.63, 0.92, 30.37], [2.85, 0.94, 29.13], [-1.6, 7.18, 29.15], [0.6, 0.86, 28.04], [2.04, 3.03, 27.99], [-1.62, 7.17, 26.8], [2.86, 0.92, 26.69], [1.95, 2.97, 25.71], [0.67, 0.94, 25.75], [1.35, 5.1, 36.09], [2.83, 7.19, 36.07], [5.02, 0.88, 35.17], [0.64, 7.22, 35.17], [2.83, 7.19, 33.81], [1.36, 5.1, 33.86], [0.61, 7.17, 32.72], [5.06, 0.92, 32.72], [1.35, 5.09, 31.51], [2.83, 7.18, 31.51], [5.06, 0.91, 30.33], [0.62, 7.21, 30.37], [2.81, 7.13, 29.13], [1.37, 5.09, 29.15], [0.56, 7.16, 28.03], [5.08, 0.84, 27.94], [1.48, 5.17, 26.82], [2.87, 7.11, 26.67], [5.03, 0.74, 25.63], [0.62, 7.23, 25.73], [7.26, 0.92, 36.09], [-0.13, 3.01, 36.07], [-0.89, 5.06, 35.17], [6.55, 3.04, 35.17], [-0.13, 3.0, 33.81], [7.27, 0.92, 33.86], [6.52, 2.99, 32.72], [-0.86, 5.1, 32.72], [7.26, 0.91, 31.51], [-0.12, 3.0, 31.51], [-0.84, 5.09, 30.34], [6.51, 3.02, 30.35], [-0.17, 2.96, 29.15], [7.24, 0.92, 29.15], [6.45, 3.05, 27.97], [-0.83, 5.05, 27.96], [7.29, 1.03, 26.81], [-0.2, 3.0, 26.71], [-0.7, 5.08, 25.67], [6.44, 3.25, 25.67], [4.31, 3.01, 36.09], [5.79, 5.1, 36.07], [5.02, 7.15, 35.17], [3.59, 5.13, 35.17], [5.79, 5.09, 33.81], [4.31, 3.01, 33.86], [3.56, 5.08, 32.72], [5.06, 7.19, 32.72], [4.31, 3.0, 31.51], [5.79, 5.09, 31.51], [5.03, 7.2, 30.33], [3.58, 5.08, 30.33], [5.82, 5.14, 29.15], [4.3, 3.0, 29.14], [3.66, 5.05, 27.94], [5.0, 7.2, 27.93], [4.23, 2.88, 26.82], [5.87, 5.24, 26.72], [5.0, 7.29, 25.6], [3.8, 5.08, 25.61]], "relaxed_positions_A": [[0.83, 4.13, 7.11], [4.18, 0.21, 7.34], [3.72, 2.29, 7.19], [6.44, 5.72, 7.33], [1.49, 2.15, 7.51], [4.46, 6.32, 7.55], [2.37, 6.75, 7.35], [8.2, 1.87, 7.7], [-1.2, 4.03, 7.69], [2.19, 0.01, 7.73], [1.67, 5.17, 8.78], [5.08, 7.59, 9.06], [5.08, 0.77, 9.12], [3.91, 5.05, 9.09], [4.25, 2.89, 9.2], [-1.66, 7.02, 9.11], [6.37, 3.28, 9.36], [2.0, 3.0, 9.39], [-0.44, 5.22, 9.35], [7.23, 1.23, 9.46], [-0.72, 8.26, 10.71], [4.23, 6.41, 10.84], [1.97, 6.21, 10.79], [-0.43, 2.23, 10.98], [-1.47, 4.19, 11.06], [1.47, 8.36, 11.07], [6.36, 6.13, 11.13], [3.94, 2.16, 11.29], [1.69, 1.96, 11.28], [6.63, 0.07, 11.4], [-1.28, 7.18, 12.64], [6.36, 3.13, 12.72], [3.93, 5.41, 12.73], [-0.45, 5.08, 12.8], [1.67, 5.5, 12.88], [7.59, 1.32, 12.88], [1.98, 3.36, 12.96], [0.83, 7.59, 13.04], [0.83, 0.77, 13.05], [4.24, 3.27, 13.12], [3.79, 8.36, 14.37], [7.19, 4.32, 14.45], [-2.25, 6.5, 14.46], [3.66, 1.77, 14.61], [4.43, 6.27, 14.69], [1.48, 2.09, 14.69], [-0.7, 2.41, 14.78], [2.25, 6.04, 14.93], [1.67, 8.22, 14.93], [5.08, 4.18, 15.01], [7.59, 0.91, 16.26], [2.12, 3.41, 16.34], [-0.83, 4.95, 16.35], [0.97, 0.82, 16.42], [-1.67, 7.04, 16.5], [4.24, 2.86, 16.5], [0.45, 7.46, 16.58], [4.94, 7.13, 16.66], [5.46, 1.05, 16.67], [1.28, 5.36, 16.74], [5.21, 4.09, 17.99], [1.28, 2.23, 18.07], [7.9, 2.05, 18.08], [2.51, 6.41, 18.23], [4.43, 0.0, 18.31], [-1.48, 4.18, 18.31], [3.4, 1.95, 18.4], [-1.98, 6.31, 18.55], [4.63, 6.13, 18.55], [0.7, 4.27, 18.63], [4.64, 2.99, 19.88], [0.44, 7.32, 19.97], [0.97, 1.2, 19.94], [5.46, 0.89, 20.05], [7.58, 1.31, 20.1], [1.68, 5.51, 20.12], [4.93, 7.53, 20.2], [6.75, 3.42, 20.27], [3.79, 4.94, 20.28], [-1.69, 7.44, 20.35], [0.87, 4.17, 21.61], [4.24, 0.11, 21.71], [3.67, 2.28, 21.67], [6.59, 5.97, 21.85], [1.48, 2.08, 21.89], [4.4, 6.23, 21.98], [2.24, 6.57, 22.01], [8.18, 1.85, 22.12], [-1.28, 4.05, 22.17], [2.11, -0.0, 22.28], [1.67, 5.04, 23.48], [5.06, 7.57, 23.56], [5.1, 0.75, 23.6], [3.85, 4.91, 23.57], [4.2, 2.81, 23.71], [-1.71, 7.07, 23.67], [6.35, 3.21, 23.65], [1.96, 2.89, 23.79], [-0.43, 5.37, 23.73], [7.18, 1.16, 23.85], [-1.58, 7.23, 36.02], [2.86, 0.96, 36.0], [2.09, 3.02, 35.1], [0.66, 0.99, 35.1], [2.86, 0.96, 33.75], [-1.57, 7.23, 33.79], [0.64, 0.95, 32.65], [2.13, 3.06, 32.65], [-1.57, 7.23, 31.44], [2.86, 0.96, 31.44], [2.11, 3.06, 30.29], [0.67, 0.96, 30.3], [2.89, 1.01, 29.05], [-1.58, 7.23, 29.07], [0.65, 0.9, 27.97], [2.05, 3.09, 27.93], [-1.61, 7.2, 26.7], [2.89, 0.98, 26.65], [2.0, 3.03, 25.65], [0.71, 1.0, 25.68], [1.38, 5.14, 36.02], [2.86, 7.23, 36.0], [5.05, 0.93, 35.1], [0.66, 7.26, 35.1], [2.86, 7.23, 33.75], [1.38, 5.14, 33.79], [0.64, 7.22, 32.65], [5.08, 0.97, 32.65], [1.38, 5.14, 31.44], [2.86, 7.23, 31.44], [5.1, 0.96, 30.26], [0.64, 7.25, 30.29], [2.83, 7.16, 29.06], [1.39, 5.13, 29.07], [0.57, 7.22, 27.96], [5.13, 0.87, 27.88], [1.52, 5.23, 26.74], [2.89, 7.15, 26.61], [5.06, 0.8, 25.58], [0.64, 7.28, 25.67], [7.29, 0.96, 36.02], [-0.1, 3.05, 36.0], [-0.86, 5.11, 35.1], [6.58, 3.08, 35.1], [-0.1, 3.05, 33.75], [7.3, 0.96, 33.79], [6.55, 3.04, 32.65], [-0.83, 5.15, 32.65], [7.29, 0.96, 31.44], [-0.1, 3.05, 31.44], [-0.81, 5.14, 30.27], [6.53, 3.06, 30.27], [-0.15, 3.0, 29.07], [7.28, 0.97, 29.08], [6.49, 3.12, 27.89], [-0.8, 5.1, 27.9], [7.33, 1.1, 26.73], [-0.17, 3.05, 26.66], [-0.67, 5.12, 25.6], [6.45, 3.26, 25.59], [4.34, 3.05, 36.02], [5.81, 5.14, 36.0], [5.05, 7.2, 35.1], [3.62, 5.17, 35.1], [5.81, 5.14, 33.75], [4.34, 3.05, 33.79], [3.59, 5.13, 32.65], [5.08, 7.24, 32.65], [4.34, 3.05, 31.44], [5.81, 5.14, 31.44], [5.06, 7.26, 30.25], [3.61, 5.12, 30.26], [5.86, 5.2, 29.09], [4.33, 3.05, 29.08], [3.71, 5.1, 27.86], [5.02, 7.26, 27.86], [4.26, 2.92, 26.77], [5.89, 5.27, 26.65], [5.01, 7.35, 25.53], [3.81, 5.1, 25.53]], "largest_force_eV_per_A": 0.078}, "notes_on_the_results": {"known_limit": "Against measurements of liquid metals on crystals with a gap, this method's works of separation did worse than predicting no change. They are those of ideal, clean faces, and can be many times the measured ones, above all on diamond, SiC and nitrides. Where our DFT code holds a lanthanide's 4f shell in the core, it uses pslibrary's PAW files with an added f projector. That projector was set by agreement with VASP, so a repeat in VASP isn't wholly independent. "}, "run_times": ["structure search with the learned potential PET-MAD and D3 (180 atoms): 561 s on 16 vCPUs (AMD EPYC).", "r²SCAN+rVV10 potentials and edges of a bulk crystal in our DFT code (40 atoms): 13 s on 16 vCPUs (AMD EPYC).", "HSE06 band edges of a bulk crystal in our DFT code (40 atoms): 102 s on 60 vCPUs (AMD EPYC).", "r²SCAN+rVV10 relaxation of a slab in our DFT code, 7 runs (100 to 180 atoms): 146 to 4,281 s each on 16 vCPUs (AMD EPYC, Intel Xeon).", "r²SCAN+rVV10 single point of a slab in our DFT code, 5 runs (100 to 180 atoms): 342 to 5,152 s each on 16 vCPUs (AMD EPYC, Intel Xeon).", "r²SCAN+rVV10 relaxation of a slab in our DFT code, 2 runs (80 atoms): 58 to 132 s each on 16 vCPUs (AMD EPYC, Intel Xeon).", "r²SCAN+rVV10 single point of a slab in our DFT code, 2 runs (80 atoms): 52 to 104 s each on 16 vCPUs (AMD EPYC)."]}